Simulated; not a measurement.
{"title": "Diffusion of F through Ni, as an interstitial", "series": ["F in elemental metals, between the sites", "Light impurities in Ni, between the sites"], "method": "Plane-wave PAW DFT in VASP 6.6.1, in a neutral periodic cell of the ideal crystal, of fixed size, with no spin–orbit coupling. The crystal is treated as wholly ferromagnetic, even above its Curie point, and RPBE leads since r²SCAN overstates such metals' magnetism. No other magnetic order was tried. The learned potentials PET-MAD-S 1.6 and PET-OMAD-S 1.0 proposed structures and shaped the optimiser's steps, and give none of the values. RPBE relaxed them with quicker settings: a coarse 2×2×2 k-mesh, a smearing of 0.2 eV, a cutoff of 400 eV, and softer PAW datasets, some with fewer semicore shells. Those also gave the guest's force constants, by central differences with the host held still. Its final energies are single points at 500 eV, with the recommended or harder datasets, on a 6×6×6 mesh in the coarse mesh's density (Harris's energy), extrapolated from a smearing of 0.1 eV to none. For those each structure was given any symmetry that it had within 0.1 Å, and stretched to those datasets' lattice, which was relaxed at 800 eV. r²SCAN and PBEsol gave single points at those structures on the coarse mesh, stretched to each one's own lattice, and take RPBE's correction for the mesh and its force constants. Each relaxed its own gases and elements.", "search": "Between them the potentials found 6 forms and tried 36 paths. RPBE's runs on those that could matter numbered 5 for single points, 1 for relaxations and 1 for searches for saddles. Each new saddle that converged was followed down to its ends. Twenty random cases were searched again, harder and from another seed but with the same potentials. They gave no path that was over 0.02 eV (1%) lower. The guest may push out a host atom that stays near, but the crystal has no other defect. In a real film, grain boundaries are often much faster than the lattice.", "definitions": "A migration barrier is the highest saddle of the lowest path found on which the guest can travel without end in those directions, over its lowest form. Directions are on the conventional cell's three axes. The diffusivity is a lone interstitial's, from harmonic transition-state theory for each hop found, summed over the crystal's network of them. It counts only the guest's own vibrations, and leaves out the host's, tunnelling, recrossing, expansion, melting and changes of phase. The theory fails where a barrier is under a few kT, and an error of 0.1 eV is 0.75 decades at 400 °C. The activation energy and D₀ are those of the tangent to ln D against 1/kT. The permeability is the interstitials' steady flux times a film's thickness, with 1 bar of each named gas on one side and no guest on the other. It assumes a dilute solution, surfaces in equilibrium with the gases, and that no compound of the guest forms, so under a reactive gas it's only a coefficient, to be scaled down to the guest's real activity. A relaxation volume is the defect's swelling of the crystal at a fixed shape: the rise in the cell's pressure times its volume, over the bulk modulus for an even scaling of the perfect crystal. A free crystal's can differ much where the crystal is anisotropic or its atoms shift under pressure, and a small one even in sign. The strain energy is roughly what the even swelling would release, and hasn't been taken off.", "known_errors": "We found no sound measurement for this sort of guest and host, so these values are unchecked. In tests, a still finer mesh moved barriers by up to 0.04 eV (3%) in eight cases, harder datasets at 600 eV by up to 0.01 eV (1%) in six, and a self-consistent density by as much in five. The fine mesh's own correction can be 0.2 eV (about 10%), so the path that the coarse one chose may not be quite the lowest. The cell's size wasn't tested. Relaxation volumes come from the coarse mesh, and were up to 12% off for five interstitials, and probably about 20% for copper's vacancy, though one doubtful test gave 50%. A hop that seemed to lie well under the highest had only one single point, which can miss its top.", "host": {"name": "Ni", "structure": "face-centred cubic", "space_group": "Fm-3m (225)", "RPBE lattice constants, Å": [3.554, 3.554, 3.554], "RPBE bulk modulus, under a uniform stretch with no relaxation, GPa": 175, "supercell": "108 sites, about 10 Å or more from their images", "moment, μB per atom": {"RPBE": 0.66, "r²SCAN": 0.73, "PBEsol": 0.61}}, "traps": "In RPBE, a vacancy binds this guest by 2.42 eV. With vacancies in equilibrium, RPBE has only about 10^-10 of the guests as interstitials at 400 °C. So a measured diffusivity would be that much lower, unless the guest moves faster with vacancies, which wasn't calculated. Such traps lower the effective diffusivity, but not the steady permeation by interstitials.", "values": {"migration barrier in all three dimensions, eV": {"static": {"RPBE": 0.45, "r²SCAN": 0.73, "PBEsol": 0.47}, "with zero-point energies": {"RPBE": 0.42, "r²SCAN": 0.7, "PBEsol": 0.44}}, "agreement": "RPBE, r²SCAN and PBEsol put the lowest static barrier from 0.45 to 0.73 eV, a spread of 62% of RPBE's value. Only RPBE is at its own minimum and saddle, which may explain part of that.", "diffusivity": {"log₁₀ D, with D in m²/s": {"100 °C": {"RPBE": -12.4, "r²SCAN": -16.1, "PBEsol": -12.6}, "400 °C": {"RPBE": -9.7, "r²SCAN": -11.8, "PBEsol": -9.8}, "800 °C": {"RPBE": -8.4, "r²SCAN": -9.7, "PBEsol": -8.5}}, "activation energy at 400 °C, eV": {"RPBE": 0.45, "r²SCAN": 0.73, "PBEsol": 0.47}, "log₁₀ D₀ at 400 °C, with D₀ in m²/s": {"RPBE": -6.3, "r²SCAN": -6.3, "PBEsol": -6.3}}, "log₁₀ of the permeability, in atoms m⁻¹ s⁻¹": {"under F₂": {"100 °C": {"RPBE": -10.7, "r²SCAN": -6.8, "PBEsol": -13.5}, "400 °C": {"RPBE": 2.2, "r²SCAN": 4.4, "PBEsol": 0.7}, "800 °C": {"RPBE": 8.3, "r²SCAN": 9.7, "PBEsol": 7.3}}, "under HF and H₂": {"100 °C": {"RPBE": -46.4, "r²SCAN": -44.2, "PBEsol": -50.6}, "400 °C": {"RPBE": -17.7, "r²SCAN": -16.5, "PBEsol": -20.1}, "800 °C": {"RPBE": -4.3, "r²SCAN": -3.6, "PBEsol": -5.8}}}}, "the lowest form, in RPBE": {"form": "The guest lies 1.54 Å from the nearest site, which is one of Ni.", "guest's nearest atoms' distances, Å": {"Ni": [1.9, 1.9, 1.9, 1.9]}, "guest's Bader charge, e": -0.69, "guest's Bader volume, Å³": 7.7, "guest's moment, μB": 0.1, "change in the cell's moment, μB": 0.4, "quanta of the guest's vibrations, meV": [53, 53, 53], "relaxation volume, Å³": 15.9, "strain energy of the fixed cell, eV": 0.11, "atoms around the guest (x y z from it, Å)": "Ni 1.10 1.10 1.10; Ni -1.10 -1.10 1.10; Ni 1.10 -1.10 -1.10; Ni -1.10 1.10 -1.10; Ni 0.90 0.90 -2.69; Ni -0.90 -0.90 -2.69; Ni 0.90 -0.90 2.69; Ni -0.90 0.90 2.69; Ni -2.69 0.90 0.90; Ni 2.69 -0.90 0.90; Ni 0.90 -2.69 0.90; Ni -0.90 2.69 0.90; Ni -2.69 -0.90 -0.90; Ni 2.69 0.90 -0.90; Ni 0.90 2.69 -0.90; Ni -0.90 -2.69 -0.90"}, "the highest saddle for travel in all three dimensions, in RPBE": {"on a hop in which": "the guest moves 1.53 Å", "form": "The guest lies 1.53 Å from the nearest site, which is one of Ni.", "guest's nearest atoms' distances, Å": {"Ni": [1.91, 1.91, 1.91, 2.27, 2.27, 2.27]}, "guest's Bader charge, e": -0.73, "guest's Bader volume, Å³": 7.8, "guest's moment, μB": 0.08, "change in the cell's moment, μB": 0.1, "quanta of the guest's vibrations across the path, meV": [47, 48], "relaxation volume, Å³": 16.0, "strain energy of the fixed cell, eV": 0.12, "atoms around the guest (x y z from it, Å)": "Ni 0.41 1.83 0.41; Ni -1.83 -0.41 0.41; Ni 0.41 -0.41 -1.83; Ni 0.33 -0.33 2.22; Ni 2.22 -0.33 0.33; Ni 0.33 -2.22 0.33; Ni -1.51 1.51 -1.51; Ni -1.49 1.49 2.09; Ni 2.09 1.49 -1.49; Ni -1.49 -2.09 -1.49; Ni 2.11 1.49 2.11; Ni -1.49 -2.11 2.11; Ni 2.11 -2.11 -1.49"}, "path": {"about": "These hops can be repeated without end, with any steps between forms that differ by under 0.35 Å, which are taken to have no barrier and aren't listed. Energies here are RPBE's with the quicker settings, which can be 0.1 eV or more off, over form A, which is the lowest. A form with no energy wasn't fully relaxed in DFT, and its shape may be a learned potential's.", "forms": {"A": {"energy, eV": 0.0, "form": "The guest lies 1.54 Å from the nearest site, which is one of Ni.", "guest's nearest atoms' distances, Å": {"Ni": [1.9, 1.9, 1.9, 1.9]}}, "B": {"energy, eV": null, "form": "The guest lies 1.77 Å from the nearest site, which is one of Ni.", "guest's nearest atoms' distances, Å": {"Ni": [2.03, 2.03, 2.03, 2.04, 2.04, 2.04]}}}, "hops": [{"from": "A", "to": "B", "in which": "the guest moves 1.53 Å", "top, eV": 0.46}, {"from": "B", "to": "A", "in which": "the guest moves 1.53 Å", "top, eV": 0.46}]}, "run_times": ["a perfect crystal, relaxed in r²SCAN in VASP, 2 runs (1 atoms): 64 to 125 s each on 32 vCPUs (AMD EPYC).", "a perfect crystal, relaxed in PBEsol in VASP, 2 runs (1 atoms): 43 to 77 s each on 32 vCPUs (AMD EPYC, Intel Xeon).", "a perfect crystal, relaxed in RPBE in VASP, 3 runs (1 atoms): 54 to 93 s each on 32 vCPUs (AMD EPYC).", "a reference gas, relaxed in r²SCAN in VASP, with its vibrations, 3 runs (2 atoms): 197 to 355 s each on 16 vCPUs (AMD EPYC, Intel Xeon).", "a reference gas, relaxed in PBEsol in VASP, with its vibrations, 3 runs (2 atoms): 142 to 195 s each on 16 vCPUs (AMD EPYC, Intel Xeon).", "a reference gas, relaxed in RPBE in VASP, with its vibrations, 3 runs (2 atoms): 90 to 153 s each on 16 vCPUs (AMD EPYC).", "single points in RPBE in VASP, with Bader charges by critic2, and RPBE's levels on the fine mesh, 3 runs (108 to 109 atoms): 2,336 to 4,090 s each on 32 vCPUs (AMD EPYC, Intel Xeon).", "a r²SCAN single point in VASP, on the coarse mesh, 3 runs (108 to 109 atoms): 4,050 to 6,486 s each on 16 vCPUs (AMD EPYC).", "a PBEsol single point in VASP, on the coarse mesh, 3 runs (108 to 109 atoms): 1,776 to 2,035 s each on 16 vCPUs (AMD EPYC).", "a search for forms and paths with the learned potential PET-MAD-S 1.6, which only proposes structures (109 atoms): 1,066 s on 8 vCPUs (AMD EPYC).", "a search for forms and paths with the learned potential PET-OMAD-S 1.0, which only proposes structures (109 atoms): 326 s on 8 vCPUs (AMD EPYC).", "the choice of the next runs, with any further paths from the learned potential PET-MAD-S 1.6, 3 runs: 2 to 3 s each on 4 vCPUs (AMD EPYC, Intel Xeon).", "a RPBE single point in VASP, to screen a proposed structure, 5 runs (109 atoms): 1,254 to 3,529 s each on 16 vCPUs (AMD EPYC).", "a RPBE relaxation in VASP, with the guest's force constants (109 atoms): 3,136 s on 32 vCPUs (AMD EPYC).", "a RPBE search for a saddle in VASP, with the guest's force constants and a descent to its ends (109 atoms): 12,502 s on 32 vCPUs (AMD EPYC)."]}